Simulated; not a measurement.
{"formula": "KZrPS5", "space_group": "C2/m", "property": "band gap", "method": {"name": "HSE06, without phonons or spin–orbit coupling, but for the values that name the coupling", "program": "dft", "known_error": "In our tests on 150 semiconductors to which it gave 1 to 4 eV, HSE06 missed the measured gap by 0.3 eV on average, and was up to about 1 eV too narrow in ionic ones."}, "notes": ["HSE06's band edges were sought on its k-mesh, at points where the ground state's bands lie at or near their edges, and where its own levels pointed to a narrower gap. So a place that symmetry doesn't fix is usually taken from those bands, and is only rough.", "Coordinates of k are in the reciprocal axes of the conventional cell."], "structure": {"cell": {"a": 17.872, "b": 7.443, "c": 6.305, "beta": 98.11}, "sites": [["K", "4i", 0.2261, 0, 0.2298], ["Zr", "4g", 0, 0.2282, 0], ["P", "4i", 0.363, 0, 0.7793], ["S", "4i", 0.0633, 0, 0.8139], ["S", "4i", 0.2509, 0, 0.7415], ["S", "4i", 0.4093, 0, 0.1043], ["S", "8j", 0.092, 0.2775, 0.3482]], "relaxed_in": "r²SCAN+rVV10", "starting_structure": "a guess, made by putting other elements into another crystal's structure, and relaxing or resizing it with learned potentials"}, "values": {"band_gap_eV": 2.68, "gap_type": "indirect", "valence_top_at": "near k = (0, 0.4, 0.5)", "conduction_bottom_at": "zone-boundary point k = (1, 0, 0)", "least_direct_gap_eV": 2.84, "least_direct_gap_at": "zone-boundary point k = (1, 0, 0)", "band_gap_with_spin_orbit_eV": 2.68}, "ground_state": {"method": "r²SCAN+rVV10", "program": "dft", "energy_above_hull_meV_per_atom": 0, "band_gap_eV": 2.07, "magnetic_order": "none"}, "notes_on_the_results": {"notes": ["Spin–orbit coupling doesn't change the gap in r²SCAN on this structure, and so is taken not to change HSE06's."]}, "run_times": {"this_property": ["HSE06 single point with band energies (16 atoms, 30 k-points, bands at 6 k-points): 22 s on 16 vCPUs (AMD EPYC).", "r²SCAN single point (16 atoms, 24 k-points): 9 s on 4 vCPUs (Intel Xeon).", "r²SCAN single point (16 atoms, 96 k-points): 7 s on 16 vCPUs (AMD EPYC).", "r²SCAN single point with band energies, 2 runs (16 atoms, 24 k-points): 7 s (bands at 32 k-points) and 12 s (bands at 79 k-points) on 16 vCPUs (AMD EPYC).", "r²SCAN single point with band energies (16 atoms, 24 k-points, bands at 15 k-points): 13 s on 4 vCPUs (AMD EPYC).", "r²SCAN+SOC single point with band energies (16 atoms, 24 k-points, with a search for the band edges over many further k-points): 22 s on 16 vCPUs (AMD EPYC).", "Together these used 20 vCPU-minutes.", "Of these, the runs added for a study of the band edges with spin–orbit coupling (methods run: r²SCAN, r²SCAN+SOC) used 14 vCPU-minutes.", "A calculation may also rest on runs that weren't added for it."]}}